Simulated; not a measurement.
{"step": "Mo(NH3)* → Mo* + NH3*", "face": "β-Mo₂N(001)", "method": "r²SCAN+rVV10 single points in two plane-wave PAW programs, our DFT code and VASP 6.6.1 (at 600 eV, mostly on its GW or hard potentials, with real-space projectors and from a rough start in RPBE), on a saddle and the minima on its two sides, as rev-vdW-DF2 made them from a learned potential's path. They share the slab of 108 atoms, the k-mesh and the smearing. Both values are without spin, so that they can be compared. rev-vdW-DF2 found no moment at the saddle, though r²SCAN may have a lower, magnetic state. The minima needn't be the lowest states of the reactants and products, and a star marks what is adsorbed. This tests the programs, and says nothing of the functional's own error.", "bonded": {"before": "Mo to 5 Mo", "top": "Mo to 5 Mo; N to 1 Mo", "after": "Mo to 5 Mo; N to 1 Mo"}, "top_above_the_minimum_before_it_eV": {"our DFT code": 0.748, "VASP": 0.748, "difference": "0.000 eV, 0.0% of their mean size"}, "top_above_the_minimum_after_it_eV": {"our DFT code": 0.147, "VASP": 0.146, "difference": "0.001 eV, 0.7% of their mean size"}, "run_times": ["r²SCAN+rVV10 single point on a slab in our DFT code, with a search for lower electronic states, 3 runs (113 atoms): 267 to 535 s each on 16 vCPUs (AMD EPYC, Intel Xeon)."]}